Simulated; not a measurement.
{"formula": "LaBiO3", "space_group": "P2_1/m", "property": "effective masses", "method": {"name": "r²SCAN without spin–orbit coupling or phonons, as the bare bands' conductivity masses, averaged over each edge's carriers at 300 K", "program": "The DFT code and BoltzTraP2 26.3.1"}, "notes": ["A carrier's mass is the harmonic mean over directions.", "The distance to the next band is the least at one k-point, among the states within 0.1 eV of the edge.", "Spin–orbit coupling on its heavy atoms can change the masses markedly.", "Coordinates of k are in the reciprocal axes of the conventional cell.", "The remaining notes are on the crystal's structure and ground state.", "With spin–orbit coupling a gap in r²SCAN is usually too narrow, so it needn't be nearer the real one than the gap without."], "caution": "Some of these results are doubtful; see the notes after them.", "structure": {"cell": {"a": 3.901, "b": 6.038, "c": 7.338, "beta": 97.25}, "sites": [["La", "2e", 0.1974, 0.25, 0.3704], ["Bi", "2e", 0.5435, 0.25, 0.8501], ["O", "2e", 0.2163, 0.25, 0.0473], ["O", "4f", 0.2884, 0.0096, 0.6563]], "relaxed_in": "r²SCAN", "starting_structure": "a guess, made by putting other elements into another crystal's structure, and relaxing or resizing it with learned potentials"}, "values": {"electron_mass_mₑ": 1.8, "electron_masses_by_direction_mₑ": {"along b": 1.1, "at 13° from [10−1]": 1.9, "at 21° from [101]": 4.4}, "electron_density_of_states_mass_mₑ": 2.5, "effective_density_of_conduction_states_at_300_K_per_cm3": 9.8e+19, "conduction_bottom_at": "zone-boundary point k = (0, 0, 0.5)", "distance_to_the_next_conduction_band_eV": 0.26, "hole_mass_mₑ": 3.5, "hole_masses_by_direction_mₑ": {"at 17° from a": 2.5, "at 17° from the normal to the ab plane": 3.0, "along b": 7.8}, "hole_density_of_states_mass_mₑ": 5.8, "effective_density_of_valence_states_at_300_K_per_cm3": 3.5e+20, "valence_top_at": "near k = (0.5, 0.2, −0.5)", "distance_to_the_next_valence_band_eV": 0.02}, "ground_state": {"method": "r²SCAN", "program": "dft", "energy_above_hull_meV_per_atom": 79, "magnetic_order": "none"}, "notes_on_the_results": {"notes": ["With spin–orbit coupling the conduction bottom is at Γ, so the electrons' masses may differ from these.", "The remaining notes are on the crystal's structure and ground state.", "Without spin–orbit coupling, a wide gap in r²SCAN of an oxide of Bi is typically within about 10% of the measured edge of absorption."], "on_the_method": {"known_error": "We have no test on bands as narrow as its holes', whose masses depend strongly on the functional, and whose real carriers often hop as small polarons."}}, "run_times": {"this_property": ["r²SCAN single point with band energies, 2 runs (10 atoms, 60 k-points): 8 s (bands at 1 k-point) and 13 s (bands at 102 k-points) on 4 vCPUs (AMD EPYC).", "r²SCAN single point with band energies, 4 runs (10 atoms, 60 k-points): from 9 s (bands at 295 k-points) to 15 s (bands at 320 k-points) on 16 vCPUs (AMD EPYC), summing to 46 s.", "BoltzTraP2, band interpolation and Boltzmann transport (10 atoms, 4 bands, 621 irreducible k-points): 8 s on 4 vCPUs (AMD EPYC).", "Together these used 14 vCPU-minutes."]}}